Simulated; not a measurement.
{"series": "Diffusion of the Mo vacancy along grain boundaries of MoSi2 (C11b)", "what_changes": "the boundary", "about": "These values are gathered from the members' own records, and the series may have further members that aren't given here. A pair of members is compared in the methods that have both. The methods disagree on it if two put it in opposite orders, each by more than any stated margin, and it's otherwise too close to tell if one is within that margin. Signs are counted likewise. A percentage is null where the mean size is within the margin. Agreement between methods doesn't show that they're right.", "quantities": [{"quantity": "migration barrier in the easiest direction, in eV", "methods_and_checks": ["r²SCAN forms and saddles in the DFT code, from a learned potential's search, with the other methods as single points on those structures, scaled to their own lattices. They're at 0 K, with one defect in a small periodic cell. Each migration barrier counts from the lowest state in its own cell, so a boundary that binds the mover can have a higher one than the crystal and still carry more. A migration barrier leaves out the cost of forming the defect. Antisites weren't sought beside a guest, while one of the host's own defects stands for any small group that was found with that atom less or more. Too few measurements could be compared to pass or fail our migration barriers in conducting compounds. The mean error of r²SCAN was 1.56 eV for 3 loosely measured activation energies of guests in films of TiN (205% of their size, with all of ours too high). Such measurements disagree widely, and a film may have open gaps between its grains."], "members": [{"member": "(103)[010] symmetric tilt boundary", "r²SCAN": 4.33, "PBEsol": 4.17, "RPBE": 3.91}, {"member": "(211) twin boundary", "r²SCAN": 3.33, "PBEsol": 3.17, "RPBE": 2.99}, {"member": "(112)[1-10] symmetric tilt boundary", "r²SCAN": 3.59, "PBEsol": 3.35, "RPBE": 3.23}, {"member": "(114)[1-10] symmetric tilt boundary", "note": "For the Mo vacancy, at the boundary: its highest hop along [1-10] moves 4 atoms at once, by 7.3 Å in all, in a cell only 9.1 Å wide, so its barrier may depend on that width.", "r²SCAN": 3.76, "PBEsol": 3.54, "RPBE": 3.32}], "agreement": {"margin": 0.05, "all methods": {"on_each_member's_sign": {"agree": 4, "disagree": 0}, "on_each_pair's_order": {"agree": 6, "disagree": 0}}, "PBEsol against r²SCAN": {"on_each_member's_sign": {"agree": 4, "disagree": 0}, "on_each_pair's_order": {"agree": 6, "disagree": 0}, "mean_difference": -0.195, "mean_absolute_difference_as_percent_of_the_mean_size": 5.2, "mean_absolute_difference_in_changes_between_members_as_percent_of_their_mean_size": 9.5}, "RPBE against r²SCAN": {"on_each_member's_sign": {"agree": 4, "disagree": 0}, "on_each_pair's_order": {"agree": 6, "disagree": 0}, "mean_difference": -0.39, "mean_absolute_difference_as_percent_of_the_mean_size": 10.4, "mean_absolute_difference_in_changes_between_members_as_percent_of_their_mean_size": 11.4}}}, {"quantity": "segregation energy of the lowest state, in eV (negative where it's bound)", "methods_and_checks": ["r²SCAN forms and saddles in the DFT code, from a learned potential's search, with the other methods as single points on those structures, scaled to their own lattices. They're at 0 K, with one defect in a small periodic cell. Each migration barrier counts from the lowest state in its own cell, so a boundary that binds the mover can have a higher one than the crystal and still carry more. A migration barrier leaves out the cost of forming the defect. Antisites weren't sought beside a guest, while one of the host's own defects stands for any small group that was found with that atom less or more. Too few measurements could be compared to pass or fail our migration barriers in conducting compounds. The mean error of r²SCAN was 1.56 eV for 3 loosely measured activation energies of guests in films of TiN (205% of their size, with all of ours too high). Such measurements disagree widely, and a film may have open gaps between its grains. The perfect crystal's energy, from which a segregation energy counts, is corrected to a cell of 432 sites, by a method's own change there, or else by that of r²SCAN (or RPBE, for RPBE+D4). In MoSi2 and WSi2 a defect's energy can converge slowly with the cell's size. So a weak binding's sign may differ at a lower coverage. "], "members": [{"member": "(103)[010] symmetric tilt boundary", "r²SCAN": -0.97, "PBEsol": -0.88, "RPBE": -0.84}, {"member": "(211) twin boundary", "r²SCAN": -0.7, "PBEsol": -0.58, "RPBE": -0.59}, {"member": "(112)[1-10] symmetric tilt boundary", "r²SCAN": -0.91, "PBEsol": -1.01, "RPBE": -0.87}, {"member": "(114)[1-10] symmetric tilt boundary", "note": "For the Mo vacancy, at the boundary: its highest hop along [1-10] moves 4 atoms at once, by 7.3 Å in all, in a cell only 9.1 Å wide, so its barrier may depend on that width.", "r²SCAN": -1.71, "PBEsol": -1.55, "RPBE": -1.47}], "agreement": {"margin": 0.05, "all methods": {"on_each_member's_sign": {"agree": 4, "disagree": 0}, "on_each_pair's_order": {"agree": 5, "disagree": 1}}, "PBEsol against r²SCAN": {"on_each_member's_sign": {"agree": 4, "disagree": 0}, "on_each_pair's_order": {"agree": 5, "disagree": 1}, "mean_difference": 0.0675, "mean_absolute_difference_as_percent_of_the_mean_size": 11.0, "mean_absolute_difference_in_changes_between_members_as_percent_of_their_mean_size": 26.2}, "RPBE against r²SCAN": {"on_each_member's_sign": {"agree": 4, "disagree": 0}, "on_each_pair's_order": {"agree": 5, "disagree": 0, "too_close_to_tell": 1}, "mean_difference": 0.13, "mean_absolute_difference_as_percent_of_the_mean_size": 12.1, "mean_absolute_difference_in_changes_between_members_as_percent_of_their_mean_size": 20.1}}}, {"quantity": "migration barrier in the easiest direction less the perfect crystal's, in eV", "methods_and_checks": ["r²SCAN forms and saddles in the DFT code, from a learned potential's search, with the other methods as single points on those structures, scaled to their own lattices. They're at 0 K, with one defect in a small periodic cell. Each migration barrier counts from the lowest state in its own cell, so a boundary that binds the mover can have a higher one than the crystal and still carry more. A migration barrier leaves out the cost of forming the defect. Antisites weren't sought beside a guest, while one of the host's own defects stands for any small group that was found with that atom less or more. Too few measurements could be compared to pass or fail our migration barriers in conducting compounds. The mean error of r²SCAN was 1.56 eV for 3 loosely measured activation energies of guests in films of TiN (205% of their size, with all of ours too high). Such measurements disagree widely, and a film may have open gaps between its grains."], "members": [{"member": "(103)[010] symmetric tilt boundary", "r²SCAN": -1.58, "PBEsol": -1.45, "RPBE": -1.42}, {"member": "(211) twin boundary", "r²SCAN": -2.57, "PBEsol": -2.45, "RPBE": -2.34}, {"member": "(112)[1-10] symmetric tilt boundary", "r²SCAN": -2.31, "PBEsol": -2.28, "RPBE": -2.1}, {"member": "(114)[1-10] symmetric tilt boundary", "note": "For the Mo vacancy, at the boundary: its highest hop along [1-10] moves 4 atoms at once, by 7.3 Å in all, in a cell only 9.1 Å wide, so its barrier may depend on that width.", "r²SCAN": -2.14, "PBEsol": -2.08, "RPBE": -2.01}], "agreement": {"margin": 0.05, "all methods": {"on_each_member's_sign": {"agree": 4, "disagree": 0}, "on_each_pair's_order": {"agree": 6, "disagree": 0}}, "PBEsol against r²SCAN": {"on_each_member's_sign": {"agree": 4, "disagree": 0}, "on_each_pair's_order": {"agree": 6, "disagree": 0}, "mean_difference": 0.085, "mean_absolute_difference_as_percent_of_the_mean_size": 4.0, "mean_absolute_difference_in_changes_between_members_as_percent_of_their_mean_size": 11.5}, "RPBE against r²SCAN": {"on_each_member's_sign": {"agree": 4, "disagree": 0}, "on_each_pair's_order": {"agree": 6, "disagree": 0}, "mean_difference": 0.183, "mean_absolute_difference_as_percent_of_the_mean_size": 8.5, "mean_absolute_difference_in_changes_between_members_as_percent_of_their_mean_size": 11.1}}}, {"quantity": "activation energy of that mover's dilute flux in the easiest direction less the perfect crystal's, in eV (with the segregation energy counted)", "methods_and_checks": ["r²SCAN forms and saddles in the DFT code, from a learned potential's search, with the other methods as single points on those structures, scaled to their own lattices. They're at 0 K, with one defect in a small periodic cell. Each migration barrier counts from the lowest state in its own cell, so a boundary that binds the mover can have a higher one than the crystal and still carry more. A migration barrier leaves out the cost of forming the defect. Antisites weren't sought beside a guest, while one of the host's own defects stands for any small group that was found with that atom less or more. Too few measurements could be compared to pass or fail our migration barriers in conducting compounds. The mean error of r²SCAN was 1.56 eV for 3 loosely measured activation energies of guests in films of TiN (205% of their size, with all of ours too high). Such measurements disagree widely, and a film may have open gaps between its grains. The perfect crystal's energy, from which a segregation energy counts, is corrected to a cell of 432 sites, by a method's own change there, or else by that of r²SCAN (or RPBE, for RPBE+D4). In MoSi2 and WSi2 a defect's energy can converge slowly with the cell's size. So a weak binding's sign may differ at a lower coverage. "], "members": [{"member": "(103)[010] symmetric tilt boundary", "r²SCAN": -2.54, "PBEsol": -2.33, "RPBE": -2.27}, {"member": "(211) twin boundary", "r²SCAN": -3.27, "PBEsol": -3.03, "RPBE": -2.93}, {"member": "(112)[1-10] symmetric tilt boundary", "r²SCAN": -3.22, "PBEsol": -3.29, "RPBE": -2.97}, {"member": "(114)[1-10] symmetric tilt boundary", "note": "For the Mo vacancy, at the boundary: its highest hop along [1-10] moves 4 atoms at once, by 7.3 Å in all, in a cell only 9.1 Å wide, so its barrier may depend on that width.", "r²SCAN": -3.85, "PBEsol": -3.63, "RPBE": -3.48}], "agreement": {"margin": 0.05, "all methods": {"on_each_member's_sign": {"agree": 4, "disagree": 0}, "on_each_pair's_order": {"agree": 5, "disagree": 0, "too_close_to_tell": 1}}, "PBEsol against r²SCAN": {"on_each_member's_sign": {"agree": 4, "disagree": 0}, "on_each_pair's_order": {"agree": 5, "disagree": 0, "too_close_to_tell": 1}, "mean_difference": 0.15, "mean_absolute_difference_as_percent_of_the_mean_size": 5.7, "mean_absolute_difference_in_changes_between_members_as_percent_of_their_mean_size": 23.6}, "RPBE against r²SCAN": {"on_each_member's_sign": {"agree": 4, "disagree": 0}, "on_each_pair's_order": {"agree": 5, "disagree": 0, "too_close_to_tell": 1}, "mean_difference": 0.307, "mean_absolute_difference_as_percent_of_the_mean_size": 9.5, "mean_absolute_difference_in_changes_between_members_as_percent_of_their_mean_size": 10.8}}}]}